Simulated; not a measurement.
{"formula": "CaPtAl9", "space_group": "P6_3/mmc", "property": "plasma frequency and Fermi velocity", "method": {"name": "r²SCAN", "program": "The DFT code and BoltzTraP2 26.3.1", "known_error": "In our tests on 28 metals, its plasma frequencies missed the measured ones by 13% in the median and were mostly too high, most of all in the magnets Fe and FeSn, at 1.7 and 2.6 times the measured."}, "notes": ["BoltzTraP2 interpolated the bands from 297 irreducible k-points. The sums over the Fermi surface are at 300 K, without spin–orbit coupling. The plasma frequency is Drude's, unscreened. All electrons are taken to have one mean free path λ, which isn't calculated. Correlations that make electrons heavier are left out."], "structure": {"cell": {"a": 7.586, "c": 8.123}, "sites": [["Ca", "2b", 0, 0, 0.25], ["Pt", "2c", "1/3", "2/3", 0.25], ["Al", "6h", 0.5284, 0.0568, 0.25], ["Al", "12k", 0.2067, 0.4134, 0.0094]], "relaxed_in": "r²SCAN", "starting_structure": "a guess, made by putting other elements into another crystal's structure, and relaxing or resizing it with learned potentials"}, "values": {"plasma_frequency_eV": 4.25, "rms_fermi_velocity_1e5_m_per_s": 6.74, "resistivity_times_mean_free_path_1e-16_ohm_m2": 19.5, "lowest_plasma_frequency_eV": 4.02, "highest_plasma_frequency_eV": 4.36, "resistivity_times_mean_free_path_along_best_axis_1e-16_ohm_m2": 18.7, "resistivity_times_mean_free_path_along_worst_axis_1e-16_ohm_m2": 21.1}, "ground_state": {"method": "r²SCAN", "program": "dft", "energy_above_hull_meV_per_atom": 49, "magnetic_order": "none"}, "notes_on_the_results": {"notes": ["The plasma frequency is 4.36 eV in the ab plane and 4.02 along c, with a root mean square of 4.25. On their own k-mesh, these sums have 0.28 states per eV and atom at the Fermi level.", "The resistivity times λ is 18.7 × 10⁻¹⁶ Ω m² in the ab plane and 21.1 along c, with a harmonic mean of 19.5."]}, "run_times": {"this_property": ["r²SCAN single point with band energies, 7 runs (22 atoms, 135 k-points): from 9 s (bands at 28 k-points) to 27 s (bands at 133 k-points) on 16 vCPUs (AMD EPYC), summing to 2.3 min.", "BoltzTraP2, band interpolation and Boltzmann transport, 4 runs (22 atoms): from 4 s (12 bands, 28 irreducible k-points) to 9 s (11 bands, 297 irreducible k-points) on 4 vCPUs (Intel Xeon), summing to 26 s.", "Together these used 39 vCPU-minutes."]}}